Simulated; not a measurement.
{"formula": "BiMgO3", "space_group": "R-3", "property": "orbital make-up of the electronic states", "method": {"name": "r²SCAN, with Löwdin's projections of the states", "program": "our DFT code", "known_error": "In our tests on 61 crystals, our DFT code and VASP agreed within 0.05 eV on a centre and 1 point on a share nine times in ten, but another choice of orbitals often changes a share by 10 to 60% of itself, and typically moves a centre by 0.1 eV, or by 0.3 for an early metal's d and 0.7 for a metal's p."}, "notes": ["Our DFT code projects the states on free atoms' orbitals, made orthogonal by Löwdin's method, and our own script averages over energy, so counts and shares are approximate.", "A shell's centre is the mean energy of the middle 80% of its filled states, over all its element's atoms, and its marks are the means around their 10% and 90% points. Its count includes its share of the bonds, so a formally empty shell has one too.", "What a shell has below the lowest energy that is counted, as in the 2s bands of N, O and F, is left out, so its count can be short.", "Energies are from the valence-band top, and states are counted down to −12 eV, or −17 for Bi 6s. A shell may have gaps between its marks, so its centre is a mean and needn't be a level. Weight in a distant band can pull a mark far out, and the centre too.", "The shares of the highest filled and the lowest empty state are means over any states that are degenerate with them. Those within 0.3 eV can differ, since a flatter band nearby can outweigh that state.", "The rest of the states lies in shells that aren't named, such as most elements' outer s, or in no orbital, as between the atoms. Most metals' empty p shells aren't projected on, so their neighbours' counts and shares take in part of that weight.", "These states are calculated without spin–orbit coupling, which would split Bi 6p.", "The remaining notes are on the crystal's structure and ground state.", "The gap in r²SCAN is typically 20 to 30% too narrow, by our tests."], "caution": "The crystal's structure or ground state is in some doubt; see the notes after the results.", "values": {"filled_shells": {"Bi 6s": {"electrons_per_atom": 1.4, "centre_eV": -8.81, "lower_mark_eV": -10.5, "upper_mark_eV": -1.3}, "Bi 6p": {"electrons_per_atom": 1.2, "centre_eV": -4.42, "lower_mark_eV": -5.6, "upper_mark_eV": -2.6}, "O 2p": {"electrons_per_atom": 5.1, "centre_eV": -2.8, "lower_mark_eV": -5.5, "upper_mark_eV": -1.2}}, "shares_within_0.3_eV_of_the_valence_band_top_percent": {"O 2p": 76, "Bi 6s": 19, "Bi 6p": 1, "the rest": 4}, "shares_within_0.3_eV_of_the_conduction_band_bottom_percent": {"O 2p": 52, "Bi 6s": 29, "Bi 6p": 11, "the rest": 8}, "shares_of_the_highest_filled_state_percent": {"O 2p": 76, "Bi 6s": 20, "Bi 6p": 1, "the rest": 3}, "shares_of_the_lowest_empty_state_percent": {"O 2p": 51, "Bi 6s": 28, "Bi 6p": 12, "the rest": 9}}, "structure": {"cell": {"a": 5.568, "c": 15.047}, "sites": [["Bi", "3a", 0, 0, 0], ["Bi", "3b", 0, 0, 0.5], ["Mg", "6c", 0, 0, 0.1986], ["O", "18f", 0.0157, 0.2981, 0.9088]], "relaxed_in": "r²SCAN", "starting_structure": "a guess, made by putting other elements into another crystal's structure, and relaxing or resizing it with learned potentials"}, "ground_state": {"method": "r²SCAN", "program": "our DFT code", "energy_above_hull_meV_per_atom": 99, "magnetic_order": "none"}, "notes_on_the_results": {"notes": ["The remaining notes are on the crystal's structure and ground state.", "Learned potentials relaxed some other structures of this formula and put them higher, and DFT didn't calculate them, so one may still be lower."]}, "run_times": {"this_property": ["Our DFT code, r²SCAN single point with density of states (10 atoms, 6×6×6 k-mesh, 12×12×12 k-mesh for the density of states): 12 s on 16 vCPUs (AMD EPYC)."]}}